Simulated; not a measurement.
{"formula": "LiCm(CN2)2", "space_group": "P2_1/m", "property": "orbital make-up of the electronic states", "method": {"name": "r²SCAN, with Löwdin's projections of the states", "program": "our DFT code", "known_error": "In our tests on 61 crystals, our DFT code and VASP agreed within 0.05 eV on a centre and 1 point on a share nine times in ten, but another choice of orbitals often changes a share by 10 to 60% of itself, and typically moves a centre by 0.1 eV, or by 0.3 for an early metal's d and 0.7 for a metal's p."}, "notes": ["Our DFT code projects the states on free atoms' orbitals, made orthogonal by Löwdin's method, and our own script averages over energy, so counts and shares are approximate.", "A shell's centre is the mean energy of the middle 80% of its filled states, over all its element's atoms, and its marks are the means around their 10% and 90% points. Its count includes its share of the bonds, so a formally empty shell has one too.", "What a shell has below the lowest energy that is counted, as in the 2s bands of N, O and F, is left out, so its count can be short.", "Energies are from the valence-band top, and states are counted down to −12 eV. A shell may have gaps between its marks, so its centre is a mean and needn't be a level. Weight in a distant band can pull a mark far out, and the centre too.", "In reality the 5f states of Cm are much changed by spin–orbit coupling and by correlation, which are left out, so their figures are only a rough guide.", "The shares of the highest filled and the lowest empty state are means over any states that are degenerate with them. Those within 0.3 eV can differ, since a flatter band nearby can outweigh that state.", "The rest of the states lies in shells that aren't named, such as most elements' outer s, or in no orbital, as between the atoms. Most metals' empty p shells aren't projected on, so their neighbours' counts and shares take in part of that weight.", "The d shell of Cm is wide enough to take in part of the neighbours' states, so its weight in the filled states can be too high.", "The remaining notes are on the crystal's structure and ground state.", "Nearly all the compounds of Cm from which the hull is built are copies of like elements' compounds, so a missing competing phase is likelier than usual.", "The gap in r²SCAN is typically 20 to 30% too narrow, by our tests.", "With spin–orbit coupling a gap in r²SCAN is usually too narrow, so it needn't be nearer the real one than the gap without.", "r²SCAN can choose the wrong magnetic order, or give one to a crystal that really has none."], "values": {"filled_shells": {"Cm 6d": {"electrons_per_atom": 1.3, "centre_eV": -4.05, "lower_mark_eV": -6.5, "upper_mark_eV": -0.8}, "Cm 5f": {"electrons_per_atom": 7.1, "centre_eV": -1.65, "lower_mark_eV": -2.2, "upper_mark_eV": -1.0}, "C 2p": {"electrons_per_atom": 1.9, "centre_eV": -4.93, "lower_mark_eV": -6.1, "upper_mark_eV": -3.9}, "N 2p": {"electrons_per_atom": 3.9, "centre_eV": -3.33, "lower_mark_eV": -6.2, "upper_mark_eV": -0.5}}, "shares_within_0.3_eV_of_the_valence_band_top_percent": {"N 2p": 81, "Cm 5f": 13, "Cm 6d": 3, "the rest": 2}, "shares_within_0.3_eV_of_the_conduction_band_bottom_percent": {"Cm 5f": 78, "Cm 6d": 11, "C 2p": 5, "N 2p": 3, "the rest": 2}, "shares_of_the_highest_filled_state_percent": {"N 2p": 86, "Cm 5f": 11, "the rest": 2}, "shares_of_the_lowest_empty_state_percent": {"Cm 5f": 74, "Cm 6d": 15, "C 2p": 5, "N 2p": 3, "the rest": 2}}, "structure": {"cell": {"a": 5.404, "b": 3.622, "c": 9.991, "beta": 100.88}, "sites": [["Li", "2e", 0.0852, 0.25, 0.3525], ["Cm", "2e", 0.5272, 0.25, 0.8084], ["C", "2e", 0.7136, 0.25, 0.4708], ["C", "2e", 0.9212, 0.25, 0.1088], ["N", "2e", 0.1471, 0.25, 0.1561], ["N", "2e", 0.6926, 0.25, 0.0666], ["N", "2e", 0.6955, 0.25, 0.3451], ["N", "2e", 0.745, 0.25, 0.5945]], "relaxed_in": "r²SCAN", "starting_structure": "a guess, made by putting other elements into another crystal's structure, with its cell estimated from like compounds, by learned potentials and a fit to DFT's volumes"}, "ground_state": {"method": "r²SCAN", "program": "our DFT code", "energy_above_hull_meV_per_atom": 6, "magnetic_order": "antiferromagnetic"}, "run_times": {"this_property": ["Our DFT code, r²SCAN single point with density of states (32 atoms, 60 k-points, 528-point k-mesh for the density of states, spin-polarised): 4.0 min on 16 vCPUs (Intel Xeon)."]}}